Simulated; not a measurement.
{"subject": "Segregation of Ti to the Σ7 (321)[-111] symmetric tilt boundary of Rh (fcc)", "series": ["Guests at the Σ7 (321)[-111] symmetric tilt boundary of Rh (fcc), in which the guest changes", "Ti at the grain boundaries of Rh (fcc), in which the boundary changes", "Ti at the Σ7 (321)[-111] symmetric tilt boundary of fcc metals, in which the host changes"], "method": "Plane-wave PAW r²SCAN, at a cutoff of 450 eV, with no spin–orbit coupling, zero-point energy or entropy. The periodic cell has 144 sites and one guest for every 0.81 nm² of the boundary, 8.5 Å from its images. Its size is fixed, and its second boundary, whose atoms are held, is 12.4 Å away. The learned potential PET-MAD proposed forms at the boundary from 22 starts. r²SCAN relaxed 6 of those forms, mostly the likeliest to be lowest. The perfect crystal, in a cell of 108 sites, was searched likewise. The starts had the guest both on sites and in holes, and an atom that it replaces goes to the perfect crystal. A guest beside a vacancy wasn't tried, and a large one may lie lower there. Relaxations ran to 0.015 eV/Å, looser than the program's default, on 5 k-points with a Gaussian smearing of 0.25 eV. Each energy is a single point on 29 k-points, at a smearing of 0.15 eV, with a search for lower electronic states, extrapolated to no smearing. In those the program solves a few k-points and interpolates to the rest, which isn't its default, and the search's trials take a coarser mesh. The other cells' meshes are about as dense. The other methods are such single points on r²SCAN's lowest structures, scaled to their own volume of Rh: PBEsol (360 eV, lengths × 0.9943) and RPBE (360 eV, lengths × 1.0142). Neighbours are an element's atoms up to 1.25 times as far as its nearest. A segregation energy is a form's energy less that of the guest's lowest form in the perfect crystal, so a negative one means that the boundary binds it. Whether the guest would dissolve or precipitate isn't tested.", "known_errors": "In our tests on 14 cases in metals, twice the area moved the lowest segregation energy by 0.04 eV on average (6% of the mean size, and at most 0.20 eV), and the change in the work of separation by 0.05 eV on average (5% of the mean size, and at most 0.39 eV). Harder searches on other potentials found a form over 0.05 eV lower, in the bulk or at the boundary, in none of 40 random cases, and on the faces in 1 of 40.", "lab_check": "This sort missed its lab check, of segregation energies in metals. Differences between guests' enthalpies in one metal were off by 0.43 eV, or 139% of their measured size. The median of three of our higher-energy boundaries stood for a polycrystal. Ours is the lowest site's energy at 0 K, while a measurement is made hot, and averages over many sites.", "clean_boundary": {"method": "r²SCAN", "crystal": "fcc", "sigma": 7, "disorientation_deg": 38.21, "energy_J_m2": 1.349, "excess_volume_A": 0.25, "work_of_separation_J_m2": 4.01, "roomiest_hole_radius_A": 2.13, "roomiest_hole_radius_in_the_bulk_A": 1.9, "repeat_in_coincidence_cells": 1, "found_by": "A search of 1,778 trials on interatomic potentials, ranked by the learned PET-MAD, varied the grains' slide, the boundary's number of atoms and its repeat, at the crystal's composition. r²SCAN relaxed the lowest candidates, and this is the lowest of those that ended soundly, or the simplest that ties with it."}, "in_the_perfect_crystal": [{"form": "in place of Rh", "r²SCAN": {"site_without_the_guest": {"neighbours": "12 Rh at a mean 2.69 Å", "Voronoi_volume_A3": 13.7}, "guest_to_neighbours_A": {"Rh": [2.67, 2.68, 2.68, 2.68, 2.68, 2.68, 2.68, 2.68, 2.68, 2.68, 2.68, 2.68]}, "guest_Voronoi_volume_A3": 13.5, "largest_move_of_the_host_A": 0.03, "guest_Bader_charge_e": 1.55, "guest_Hirshfeld_moment_muB": 0.0}, "PBEsol": {"guest_Hirshfeld_moment_muB": 0.0}, "RPBE": {"guest_Hirshfeld_moment_muB": 0.0}}], "at_the_boundary": [{"form": "in place of Rh, 1.9 Å from the plane", "such_places_per_nm2": 7.4, "r²SCAN": {"site_without_the_guest": {"neighbours": "12 Rh at a mean 2.74 Å", "Voronoi_volume_A3": 14.5}, "guest_to_neighbours_A": {"Rh": [2.6, 2.63, 2.63, 2.66, 2.7, 2.71, 2.72, 2.73, 2.74, 2.76, 2.87, 3.06]}, "guest_Voronoi_volume_A3": 14.6, "largest_move_of_the_host_A": 0.06, "guest_Bader_charge_e": 1.56, "guest_Hirshfeld_moment_muB": 0.0, "segregation_energy_eV": -0.02}, "PBEsol": {"guest_Hirshfeld_moment_muB": 0.0}, "RPBE": {"guest_Hirshfeld_moment_muB": 0.0}}, {"form": "in place of Rh, 0.8 Å from the plane (the roomiest site)", "such_places_per_nm2": 7.4, "r²SCAN": {"site_without_the_guest": {"neighbours": "10 Rh at a mean 2.68 Å", "Voronoi_volume_A3": 14.9}, "guest_to_neighbours_A": {"Rh": [2.46, 2.5, 2.57, 2.61, 2.66, 2.68, 2.74, 2.87, 2.98, 3.02, 3.05]}, "guest_Voronoi_volume_A3": 15.1, "largest_move_of_the_host_A": 0.07, "guest_Bader_charge_e": 1.54, "guest_Hirshfeld_moment_muB": 0.0, "segregation_energy_eV": -0.01}}, {"form": "in place of Rh, 3.4 Å from the plane", "such_places_per_nm2": 7.4, "r²SCAN": {"site_without_the_guest": {"neighbours": "12 Rh at a mean 2.70 Å", "Voronoi_volume_A3": 13.9}, "guest_to_neighbours_A": {"Rh": [2.66, 2.67, 2.67, 2.68, 2.68, 2.68, 2.68, 2.69, 2.7, 2.7, 2.7, 2.73]}, "guest_Voronoi_volume_A3": 13.7, "largest_move_of_the_host_A": 0.06, "guest_Bader_charge_e": 1.56, "guest_Hirshfeld_moment_muB": 0.0, "segregation_energy_eV": -0.01}}, {"form": "in place of Rh, 3.0 Å from the plane (the tightest site)", "such_places_per_nm2": 7.4, "r²SCAN": {"site_without_the_guest": {"neighbours": "12 Rh at a mean 2.67 Å", "Voronoi_volume_A3": 13.5}, "guest_to_neighbours_A": {"Rh": [2.58, 2.61, 2.65, 2.65, 2.66, 2.67, 2.68, 2.68, 2.69, 2.7, 2.7, 2.71]}, "guest_Voronoi_volume_A3": 13.4, "largest_move_of_the_host_A": 0.05, "guest_Bader_charge_e": 1.54, "guest_Hirshfeld_moment_muB": 0.0, "segregation_energy_eV": 0.04}}, {"form": "in place of Rh, 2.4 Å from the plane", "such_places_per_nm2": 7.4, "r²SCAN": {"site_without_the_guest": {"neighbours": "11 Rh at a mean 2.67 Å", "Voronoi_volume_A3": 14.2}, "guest_to_neighbours_A": {"Rh": [2.57, 2.58, 2.63, 2.65, 2.66, 2.69, 2.7, 2.71, 2.71, 2.71, 2.76]}, "guest_Voronoi_volume_A3": 14.2, "largest_move_of_the_host_A": 0.06, "guest_Bader_charge_e": 1.55, "guest_Hirshfeld_moment_muB": 0.0, "segregation_energy_eV": 0.13}}, {"form": "in place of Rh, 1.4 Å from the plane", "such_places_per_nm2": 7.4, "r²SCAN": {"site_without_the_guest": {"neighbours": "11 Rh at a mean 2.69 Å", "Voronoi_volume_A3": 14.5}, "guest_to_neighbours_A": {"Rh": [2.52, 2.6, 2.61, 2.63, 2.69, 2.7, 2.72, 2.72, 2.74, 2.75, 2.92]}, "guest_Voronoi_volume_A3": 14.5, "largest_move_of_the_host_A": 0.06, "guest_Bader_charge_e": 1.53, "guest_Hirshfeld_moment_muB": 0.0, "segregation_energy_eV": 0.29}}], "lowest_form": {"segregation_energy_eV": {"r²SCAN": -0.02, "PBEsol": -0.05, "RPBE": -0.03}, "agreement": "In r²SCAN, PBEsol and RPBE the value is within 0.05 eV of zero."}, "cohesion": {"method": "The cell is parted at the weakest cut that was found for the clean boundary (others may be as weak) by 13 Å of vacuum, with a dipole correction, and relaxed. The change in the work of separation is the guest's energy on the faces less that in its lowest form at the boundary (Rice and Wang's measure), so a positive one strengthens it and a negative one embrittles it. This is ideal brittle parting, with no plasticity, and it matters only as far as the guest gathers there. r²SCAN relaxed 4 of the potential's forms on the faces.", "lab_check": "This sort passed its lab check, of the sign of a guest's effect on cohesion in metals. Most of those measurements are loose, and the size of the change is unchecked.", "doubts": ["Some of these results are doubtful; see the notes after them."], "with_the_guest_in_its_lowest_form_on_or_just_under_either_face": {"form": "in place of Rh, 2.3 Å beneath the outermost plane of a face", "r²SCAN": {"site_without_the_guest": {"neighbours": "12 Rh at a mean 2.67 Å", "Voronoi_volume_A3": 13.5}, "guest_to_neighbours_A": {"Rh": [2.48, 2.57, 2.61, 2.67, 2.68, 2.68, 2.69, 2.71, 2.72, 2.72, 2.74, 2.74]}, "guest_Voronoi_volume_A3": 13.4, "largest_move_of_the_host_A": 0.04, "guest_Bader_charge_e": 1.57, "guest_Hirshfeld_moment_muB": 0.05, "change_in_work_function_eV": 0.0, "segregation_energy_eV": -0.32}, "PBEsol": {"guest_Hirshfeld_moment_muB": 0.0}, "RPBE": {"guest_Hirshfeld_moment_muB": 0.0}, "change_in_work_of_separation_eV_per_guest": {"r²SCAN": -0.3, "PBEsol": -0.26, "RPBE": -0.26}, "at_this_coverage": {"r²SCAN": {"J_m2": -0.06, "percent_of_the_clean_work": -1.5}}, "agreement": "The methods agree on the sign. In r²SCAN, PBEsol and RPBE it lowers the work of separation of the boundary. They span 0.04 eV, or 13% of the largest."}, "with_the_guest_left_where_that_cut_finds_it": "That cut misses the guest, which stays 1.3 Å under a face.", "notes_on_the_results": {"doubts": ["In r²SCAN, on the faces, the cell without the guest is magnetic, which may be an artefact."]}}, "structure": {"about": "The lowest form at the boundary, relaxed in r²SCAN, in Å, from the guest outwards. The boundary is normal to z.", "cell": [[8.777, -4.105, 0.0], [2.194, 8.21, 0.0], [0.0, 0.0, 24.875]], "atoms": "Ti 0.00 0.00 0.00; Rh -0.05 -2.56 0.41; Rh -1.13 0.31 2.36; Rh 2.27 0.30 1.30; Rh 2.14 -1.45 -0.63; Rh -0.06 2.63 -0.62; Rh 2.15 1.19 -1.14; Rh -2.20 -0.27 -1.57; Rh -0.04 -1.73 -2.11; Rh -2.22 1.55 0.42; Rh -0.04 0.88 -2.62; Rh -2.36 -1.33 0.96; Rh 0.89 -1.31 2.62; Rh 2.02 2.76 0.96; Rh 1.03 1.53 3.17; Rh -2.22 -2.89 -1.14; Rh 2.14 -0.57 -3.15; Rh -2.23 2.35 -2.13; Rh -1.28 2.79 2.66; Rh 4.22 -1.33 0.96; Rh -4.36 0.29 1.28; Rh 0.03 4.40 1.29; Rh 1.10 -3.81 2.33; Rh 2.18 -4.08 -0.10; Rh -1.18 -1.47 4.23; Rh 4.36 1.56 0.41; Rh 4.36 -0.28 -1.60; Rh 2.14 -3.20 -2.63; Rh -0.04 -4.38 -1.61; Rh -2.21 4.13 -0.09; Rh -4.39 1.18 -1.14; Rh -4.44 -1.46 -0.63; Rh 2.14 2.07 -3.66; Rh -0.05 3.53 -3.16; Rh -2.24 0.60 -4.14; Rh -2.24 -2.03 -3.66; Rh -0.06 -0.87 -4.67; Rh 3.25 0.01 3.73; Rh -3.36 0.01 3.72; Rh -1.17 1.20 4.77; Rh 3.22 -2.56 3.17; Rh -3.35 -2.57 3.19; Rh 1.03 -0.28 5.21; Rh 4.36 2.38 -2.14; Rh -0.05 -3.52 -4.16; Rh -0.05 1.77 -5.19; Rh -4.45 -0.57 -3.17; Rh 1.05 4.12 3.71; Rh 1.03 -2.91 4.74; Rh 3.21 2.64 4.23; Rh -3.30 4.40 2.33; Rh -3.38 2.64 4.23; Rh 4.34 -2.03 -3.66; Rh 4.34 0.61 -4.14; Rh 2.14 -2.34 -5.16; Rh 2.14 0.30 -5.66; Rh -2.24 5.00 -2.64; Rh -2.25 3.23 -4.68; Rh 1.02 2.36 5.74; Rh -1.16 3.83 5.22; Rh -2.24 -1.16 -6.18; Rh 3.11 -5.42 2.65; Rh 3.21 -1.75 5.74; Rh -3.37 -1.75 5.75; Rh -1.17 -0.57 6.77; Rh 3.21 0.89 6.25; Rh -1.17 -3.22 6.25; Rh -3.37 0.89 6.25; Rh 2.14 -4.98 -4.69; Rh -0.05 4.41 -5.67; Rh 2.15 2.95 -6.19; Rh -0.05 -2.62 -6.70; Rh -4.43 -2.35 -5.17; Rh -4.44 0.30 -5.67; Rh -2.25 1.48 -6.70; Rh -0.07 0.01 -7.22; Rh 3.22 -4.38 5.22; Rh 1.02 -2.03 7.27; Rh 4.34 -1.16 -6.19; Rh -1.17 2.08 7.28; Rh 1.03 0.61 7.76; Rh -3.36 5.30 4.75; Rh 2.13 -1.46 -7.68; Rh 4.34 1.48 -6.70; Rh -0.07 2.64 -7.69; Rh 1.02 -4.67 6.77; Rh -3.37 3.54 6.77; Rh 2.14 1.20 -8.20; Rh 2.13 -4.10 -7.23; Rh -2.26 4.11 -7.22; Rh 3.21 -0.88 8.29; Rh 1.02 3.23 8.30; Rh -2.25 -2.91 -8.21; Rh -3.37 -0.88 8.30; Rh -4.45 -1.46 -7.68; Rh -2.29 -0.29 -8.73; Rh 3.22 -3.50 7.76; Rh -1.16 4.71 7.76; Rh -1.16 -2.35 8.78; Rh 5.41 2.08 7.27; Rh -1.16 0.30 9.28; Rh -4.44 1.20 -8.21; Rh -0.07 -1.81 -9.25; Rh 3.22 1.76 8.78; Rh -3.36 1.76 8.78; Rh 4.29 -0.29 -8.73; Rh -0.09 -4.39 -8.73; Rh -2.26 2.29 -9.25; Rh 0.05 1.05 -9.78; Rh 1.03 -1.16 9.80; Rh 1.03 -3.80 9.28; Rh -1.16 2.94 9.81; Rh 2.05 -0.57 -10.11; Rh 1.03 1.48 10.31; Rh 4.32 2.30 -9.25; Rh 2.24 -3.06 -9.78; Rh -0.14 3.54 -10.11; Rh -3.36 4.41 9.28; Rh -4.53 -0.57 -10.11; Rh 3.22 -2.63 10.31; Rh -3.36 -2.63 10.31; Rh -1.24 -0.57 -11.16; Rh -2.15 5.16 -9.78; Rh 3.21 0.01 10.84; Rh -3.37 0.01 10.84; Rh -1.17 -1.47 11.30; Rh 3.23 -5.27 9.81; Rh 1.02 4.11 10.84; Rh -1.05 -3.05 -11.48; Rh -1.16 1.20 11.82; Rh -3.24 1.05 -11.48; Rh 3.34 1.05 -11.48; Rh 3.22 2.64 11.30; Rh -3.37 2.64 11.30; Rh 0.96 -4.67 -11.16; Rh -3.43 3.54 -11.16; Rh 1.04 -2.91 11.82; Rh 1.03 2.30 -12.01; Rh 1.00 -0.29 12.34; Rh 3.22 -1.81 -12.01; Rh -3.36 -1.81 -12.01; Rh -1.19 3.82 12.34; Rh -3.35 5.30 11.82; Rh 3.20 -4.39 12.34"}, "run_times": ["relaxations with the learned potential PET-MAD, which propose the guest's sites, 3 runs (108 to 144 atoms): 91 to 136 s each on 16 vCPUs (AMD EPYC, Intel Xeon).", "r²SCAN relaxation, 12 runs (108 to 144 atoms): 90 to 1,357 s each on 8 vCPUs (AMD EPYC, Intel Xeon).", "r²SCAN single point, with a search for lower electronic states, in the DFT code, 4 runs (108 to 144 atoms): 33 to 125 s each on one H200.", "PBEsol stresses of the perfect crystal, for its lattice, in the DFT code (1 atoms): 6 s on 16 vCPUs (AMD EPYC).", "PBEsol single point, with a search for lower electronic states, in the DFT code, 2 runs (108 atoms): 144 to 244 s each on 8 vCPUs (AMD EPYC).", "RPBE stresses of the perfect crystal, for its lattice, in the DFT code (1 atoms): 5 s on 16 vCPUs (AMD EPYC).", "RPBE single point, with a search for lower electronic states, in the DFT code, 2 runs (108 atoms): 247 to 356 s each on 8 vCPUs (AMD EPYC).", "r²SCAN single point, with a search for lower electronic states, in the DFT code, 7 runs (144 atoms): 1,004 to 1,773 s each on 16 vCPUs (AMD EPYC, Intel Xeon).", "PBEsol single point, with a search for lower electronic states, in the DFT code (144 atoms): 1,919 s on 16 vCPUs (Intel Xeon).", "PBEsol single point, with a search for lower electronic states, in the DFT code, 2 runs (144 atoms): 23 to 34 s each on one H200.", "RPBE single point, with a search for lower electronic states, in the DFT code (144 atoms): 907 s on 16 vCPUs (Intel Xeon).", "RPBE single point, with a search for lower electronic states, in the DFT code, 2 runs (144 atoms): 36 to 40 s each on one H200.", "r²SCAN relaxation, 5 runs (144 atoms): 860 to 1,386 s each on 16 vCPUs (AMD EPYC, Intel Xeon).", "r²SCAN relaxation, 3 runs (144 atoms): 24 to 38 s each on one H100.", "r²SCAN relaxation (144 atoms): 22 s on one H200.", "r²SCAN single point, with a search for lower electronic states, in the DFT code, 5 runs (144 atoms): 122 to 153 s each on one H100.", "PBEsol single point, with a search for lower electronic states, in the DFT code, 2 runs (144 atoms): 27 to 33 s each on one H100.", "RPBE single point, with a search for lower electronic states, in the DFT code, 2 runs (144 atoms): 32 to 44 s each on one H100."]}